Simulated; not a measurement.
{"title": "Diffusion of Ir through ZrC, as an interstitial", "series": ["Guests in ZrC, between the sites", "Ir in conducting carbides, between the sites"], "method": "Plane-wave PAW DFT in our DFT code, in a neutral periodic cell of the ideal crystal, of fixed size, at 0 K, with no zero-point energy or spin–orbit coupling. The learned potential PET-OMat-S 1.0 proposed starting structures, and gives none of the values. r²SCAN relaxed them with quicker settings: a 2×2×2 k-mesh, a smearing of 0.2 eV, coarser grids, larger cores for a host's late metals, and plane waves that fade out around 390 eV. r²SCAN's energies are single points at those structures, on a 5×5×5 mesh (interpolated from a coarser one) with that cutoff at 570 eV and a search for lower electronic and magnetic states, and are extrapolated from a smearing of 0.1 eV to none. PBEsol, RPBE and optB86b-vdW gave single points on the coarse mesh, with spin only where r²SCAN has moments and with those structures stretched to each one's own lattice, and take r²SCAN's correction for the mesh.", "search": "The potential found 10 forms and tried 74 paths between them. r²SCAN then made 26 relaxations, screened the saddles that could matter by single points, and made 16 climbing-image elastic bands, from bent starts. No saddle's vibrations were calculated. The search lets the guest push out a host atom that stays near, but adds no other defect to the ideal crystal. This is diffusion through the perfect lattice, while in a real film grain boundaries are often much faster.", "definitions": "The migration barrier is the highest saddle of the lowest path found on which the guest can travel without end, over the defect's lowest form. The highest saddle over the guest's own element is the solution energy plus the barrier. The guest comes from face-centred cubic Ir. The host's formation energy takes its carbon from diamond. A relaxation volume is by how much the defect would swell a free crystal, and directions are on the conventional cell's three axes.", "known_errors": "Interstitials' barriers in compounds haven't been checked against measurements. In tests, a final mesh 1.6 times as dense moved 9 barriers by 0.01 eV on average (0.4% of their size, and 0.03 eV at most), and 21 vacancies' formation energies by 0.03 eV on average (1.4% of their size, and 0.13 eV at most). Cells of twice the size moved 14 barriers by 0.09 eV on average (3.0% of their size, and 0.39 eV at most), and 12 vacancies' formation energies by 0.07 eV on average (2.3% of their size, and 0.29 eV at most). VASP in our DFT code's place moved 7 barriers by 0.01 eV on average (0.3% of their size, and 0.02 eV at most), and 4 vacancies' formation energies by 0.01 eV on average (0.3% of their size, and 0.02 eV at most). The search can miss a lower path or form. Of 53 routes that a test searched again, twice as hard and with other potentials, 4 ended with a saddle or a resting form over 0.1 eV lower, and 2 with one that much higher, by up to 23% of the barrier. ", "host": {"name": "ZrC", "structure": "rock salt", "space_group": "Fm-3m (225)", "r²SCAN lattice constants, Å": [4.712, 4.712, 4.712], "r²SCAN bulk modulus, GPa": 230, "supercell": "128 sites, at least 13.33 Å from their images", "formation energy, eV per atom": {"r²SCAN": -1.06, "PBEsol": -0.93, "RPBE": -0.92, "optB86b-vdW": -0.99}, "r²SCAN mean Bader charges, e": {"Zr": 2.0, "C": -2.0}, "r²SCAN chemical potentials, in eV from the pure elements'": {"Zr-rich (where C vacancies cost nothing)": {"Zr": -0.98, "C": -1.14}, "C-rich": {"Zr": -2.13, "C": 0.0}}}, "values": {"migration barrier, eV": {"r²SCAN": 1.63, "PBEsol": 1.76, "RPBE": 1.62, "optB86b-vdW": 1.63}, "solution energy, eV": {"r²SCAN": 6.97, "PBEsol": 7.0, "RPBE": 6.72, "optB86b-vdW": 7.05}, "highest saddle over the guest's own element, eV": {"r²SCAN": 8.6, "PBEsol": 8.76, "RPBE": 8.34, "optB86b-vdW": 8.68}, "directions": "That barrier is for travel in all three dimensions.", "with the guest never resting on a host atom's site": {"lowest such form over the lowest of all, eV": {"r²SCAN": 0.73, "PBEsol": 0.96, "RPBE": 0.8, "optB86b-vdW": 0.88}, "migration barrier from that form, eV": {"r²SCAN": 0.9, "PBEsol": 0.8, "RPBE": 0.81, "optB86b-vdW": 0.76}}, "agreement": "r²SCAN, PBEsol, RPBE and optB86b-vdW put the migration barrier from 1.62 to 1.76 eV, a spread of 9% of r²SCAN's value."}, "rates": {"about": "Each is log₁₀ of a rate in s⁻¹, as ν exp(−E/kT) with that functional's energy. ν is 2.9 THz, the frequency in a sine-shaped well of the limiting hop's r²SCAN height, length and mass. That leaves out the entropy and the number of equivalent hops, which can add two or more decades, and an error of 0.1 eV is 0.75 decades at 400 °C.", "one interstitial's passages over the highest saddle": {"100 °C": {"r²SCAN": -9.5, "PBEsol": -11.3, "RPBE": -9.4, "optB86b-vdW": -9.6}, "400 °C": {"r²SCAN": 0.3, "PBEsol": -0.7, "RPBE": 0.4, "optB86b-vdW": 0.2}, "800 °C": {"r²SCAN": 4.8, "PBEsol": 4.2, "RPBE": 4.9, "optB86b-vdW": 4.8}}}, "the lowest form, in r²SCAN": {"form": "The guest is on a site of C, 0.17 Å from its centre. An atom of C (2.1 Å from the guest) lies off the sites, 1.5 Å from an atom of C.", "guest's nearest atoms' distances, Å": {"C": [2.08], "Zr": [2.54, 2.55, 2.56, 2.57, 2.59, 2.63]}, "guest's Bader charge, e": -1.33, "guest's Bader volume, Å³": 20.4, "guest's moment, μB": 0.0, "relaxation volume, Å³": 23.2, "atoms around the guest (x y z from it, Å)": "C 1.03 -1.50 -1.01; Zr 0.03 0.26 -2.52; Zr 2.54 0.26 -0.01; Zr -2.56 0.17 0.04; Zr -0.02 0.17 2.56; Zr -0.29 -2.55 0.31; Zr 0.00 2.63 0.02; C 0.17 -2.13 -2.07; C 2.09 -2.12 -0.15; C -2.47 -2.24 0.05; C -2.38 0.17 -2.34; C -0.04 -2.24 2.48; C 2.35 0.17 2.39; C -2.39 0.15 2.40; C 2.44 0.23 -2.43; C -0.01 2.54 -2.35; C 2.36 2.54 0.02; C -2.40 2.54 0.03; C -0.01 2.53 2.41"}, "the highest saddle, in r²SCAN": {"on a hop in which": "the guest moves 1.52 Å and an atom of Zr moves 1.06 Å", "guest's nearest atoms' distances, Å": {"C": [1.95, 1.96], "Zr": [2.2, 2.38]}, "guest's Bader charge, e": -0.44, "guest's Bader volume, Å³": 16.2, "guest's moment, μB": 0.0, "relaxation volume, Å³": 25.7, "atoms around the guest (x y z from it, Å)": "C 1.63 1.05 0.00; C -1.06 -1.64 0.00; Zr -1.58 1.54 0.00; Zr 1.66 -1.70 0.00; C -1.07 1.04 -2.33; C -1.07 1.04 2.33; Zr 1.38 0.98 -2.34; Zr 1.39 0.98 2.34; Zr -1.00 -1.40 2.33; Zr -1.01 -1.41 -2.33; C 1.42 -1.45 -2.37; C 1.42 -1.45 2.37"}, "path": {"about": "Energies here are r²SCAN's with the quicker settings, over form A, which is the lowest with the final ones. These hops can be repeated without end, and each round advances the guest by 2.36 Å along [1 0 0] on average.", "forms": {"A": {"energy, eV": 0.0, "form": "The guest is on a site of C, 0.17 Å from its centre. An atom of C (2.1 Å from the guest) lies off the sites, 1.5 Å from an atom of C."}, "B": {"energy, eV": 0.79, "form": "The guest lies off the sites, 1.32 Å from the nearest. Empty or shared site: Zr (1.3 Å from the guest). An atom of Zr (2.2 Å from the guest) lies off the sites, 2.13 Å from an atom of C."}, "C": {"energy, eV": 0.89, "form": "The guest lies off the sites, 1.42 Å from the nearest."}}, "hops": [{"from": "B", "to": "C", "in which": "the guest moves 0.77 Å", "top, eV": 1.1}, {"from": "C", "to": "B", "in which": "the guest moves 0.77 Å", "top, eV": 1.1}, {"from": "B", "to": "B", "in which": "the guest moves 1.52 Å and an atom of Zr moves 1.06 Å", "top, eV": 1.7}]}, "run_times": ["r²SCAN relaxation of the perfect supercell, in our DFT code (128 atoms): 56 s on 16 vCPUs (AMD EPYC).", "r²SCAN single points at the full cutoff, on the fine mesh with a search for lower electronic states, and on the coarse mesh, in our DFT code, 4 runs (128 to 129 atoms): 32 to 47 s each on one H100.", "single points in PBEsol, RPBE, optB86b-vdW, in our DFT code, 2 runs (128 to 129 atoms): 10 to 20 s each on one H100.", "relaxations of a reference crystal or molecule in each functional, in our DFT code, 8 runs (1 to 8 atoms): 8 to 30 s each on 8 vCPUs (AMD EPYC, AMD EPYC 9755, Intel Xeon, Intel Xeon 6975P-C).", "a search for forms and paths with the learned potential PET-OMat-S 1.0, which only proposes structures (129 atoms): 1,491 s on 8 vCPUs (AMD EPYC).", "a stretch of the search for the lowest path, which is many r²SCAN relaxations and elastic bands, in our DFT code (129 atoms): 428 s on one H100."]}